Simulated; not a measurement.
{"property": "binding of a point defect to a dislocation", "host": "Nb", "host_structure": "bcc", "dislocation": "1/2⟨111⟩ screw dislocation", "burgers_vector": "1/2⟨111⟩, 2.83 Å long", "line": "⟨111⟩", "defect": "interstitial Cl", "series": ["Interstitials at the 1/2⟨111⟩ screw dislocation in Nb, by defect", "Interstitial Cl at the dislocations of Nb, by dislocation", "Interstitial Cl at the 1/2⟨111⟩ screw dislocation in bcc elements, by host"], "definition": "The defect's energy in the perfect crystal less that at its best place found at the core, each over the same cell without it, so that a positive value means attraction. The defect is defined by the atoms added and removed, and may take any shape.", "cell": "A periodic cell of 405 atoms, 8.5 Å long along the line, has two straight dislocations of opposite sign. Each lies 20 Å from the nearest other, and the cell was strained to cancel its mean normal stresses across the line, which leaves shear stresses of up to 0.1 GPa. One dislocation takes the defect.", "method": "Plane-wave PAW DFT in our DFT code, at 0 K, with no vibrations or spin–orbit coupling. Every run has a cutoff of 330 eV (the middle of its fade, and below the program's default for many elements) and Gaussian smearing of 0.25 eV. PBEsol relaxed the structures, at its own lattice. The values in r²SCAN and RPBE are single points on those, scaled to each one's own volume. Each supercell's energy follows our DFT code's search for lower electronic states, magnetic ones included. The reference is a perfect supercell of 216 atoms with the same length along the line. Forces are under 0.02 eV/Å, with the atoms over 11 Å across the line from the defect held, on a 1×1×2 k-mesh that is shifted by a quarter step. Half-shifted meshes of 2×2×7 and 3×3×7 in the two cells, run from the same moments with no new search, change PBEsol's binding by +0.04 eV, which is added to each method's value. They also decide between places within 0.08 eV.", "search": "At the core the learned potential PET-MAD made 85 relaxations, from unlike hollows and other places and from random leaps. DFT relaxed 1 structures: the lowest of those. The perfect crystal was searched likewise, with 1 in DFT.", "known_errors": "This kind of calculation narrowly missed its check against measurements. r²SCAN gave 9 of 13 bindings within a factor of 1.5 (median error 18%), while H in Al, N in Fe, O in Ta and Ag in Al were 36 to 70% too weak. Differences between like cases had 13 of 16 signs right, but a median error of 53%, where 50% was allowed. That covers only the hosts Al, Fe, Ni, Cu, Ag, Ta and W. In a test with embedded-atom potentials, this cell bound a vacancy 1% more strongly in W and 7% more strongly in Fe than a cell over twice as wide. In 5 DFT repeats, a line at least half as long again changed the binding by 0.015 eV (3%) on average. In 11 random cases, a search twice as wide and from another seed changed none by over 0.03 eV (3%). On nine bindings in Al, Cu, Mo and W, eight of them in smaller cells, r²SCAN in VASP differed by 0.012 eV (2%) on average, and by at most 0.035 eV (9%). On 27 in Al, Nb and Ta it differed by 0.029 eV (4%) on average, and most for Fe, whose moments differed too: by 0.12 eV (14%) in Ta, and by 0.23 eV in Nb, where our DFT code found no binding. In 58 tests of r²SCAN, PBEsol and RPBE on small cells, these settings gave forces within 0.5% of those at 600 eV with the default cores.", "binding_energy_eV": {"PBEsol": 0.43, "r²SCAN": 0.29, "RPBE": 0.4}, "agreement": "All find attraction. They span 0.14 eV, or 38% of their mean size.", "structures_in_PBEsol": {"about": "Of the main states. Atoms are given in Å from the guest, with z along the line, and at the core y normal to {110}. The crystal's nearest neighbours are 2.83 Å apart. An interstitial's clean site is the six nearest atoms of the clean cell. A Löwdin charge depends on its basis, and suits only a comparison of the two places.", "clean_core": {"atoms_unlike_the_crystal's_by_common_neighbour_analysis_in_2.83_ang_of_line": {"other": 3}}, "at_the_core": {"ang_from_the_core's_middle": 1.4, "clean_site's_Voronoi_volume_percent_over_the_crystal's": 2.1, "nearest_atoms": "6 Nb at 2.34–2.41 Å", "host_atoms_that_moved_over_0.3_bonds": 0, "Lowdin_charge_e": 0.4, "moment_added_to_the_cell_muB": 0.0, "atoms": ["Cl 0.00 0.00 0.00", "Nb 1.59 1.05 -1.37", "Nb -0.12 -1.89 1.39", "Nb -1.62 0.90 1.51", "Nb -1.54 0.98 -1.56", "Nb -0.07 -1.62 -1.77", "Nb 1.35 0.88 1.79", "Nb 2.65 -1.52 0.00", "Nb -2.82 -1.52 -0.10", "Nb -0.05 3.22 0.09", "Nb 1.31 -3.92 0.52", "Nb 4.06 0.85 -0.51", "Nb -1.48 -3.84 -0.72", "Nb 2.67 -1.53 -2.84", "Nb 2.66 -1.54 2.85", "Nb 2.61 3.21 0.71", "Nb -2.83 -1.52 2.76", "Nb -4.13 0.86 0.57"]}, "in_the_perfect_crystal": {"nearest_atoms": "6 Nb at 2.24–2.39 Å", "host_atoms_that_moved_over_0.3_bonds": 0, "Lowdin_charge_e": 0.47, "moment_added_to_the_cell_muB": 0.0, "atoms": ["Cl 0.00 0.00 0.00", "Nb -0.91 -1.58 -1.30", "Nb 0.91 1.58 1.30", "Nb 0.70 1.21 -1.93", "Nb -0.70 -1.21 1.93", "Nb 2.07 -1.19 0.00", "Nb -2.07 1.19 0.00", "Nb 2.01 -1.19 -2.85", "Nb -2.01 1.19 2.85", "Nb -2.04 1.15 -2.85", "Nb 2.04 -1.15 2.85", "Nb 3.38 1.18 -0.92", "Nb -3.38 -1.18 0.91", "Nb 0.67 -3.52 0.92", "Nb -0.67 3.52 -0.92", "Nb 0.70 1.21 3.89", "Nb -0.70 -1.21 -3.89", "Nb 2.08 3.61 0.02", "Nb -2.08 -3.61 -0.02", "Nb 3.48 1.20 1.96", "Nb -3.48 -1.20 -1.96", "Nb -0.70 3.61 1.97", "Nb 0.70 -3.61 -1.97"]}}, "run_times": ["PBEsol relaxation of the host alone in the dipole's cell, with a search for lower electronic states, in our DFT code (405 atoms): 86 s on one H200.", "a search of a defect's sites and shapes, with the learned potential PET-MAD, 2 runs (216 to 405 atoms): 235 to 428 s each on 16 vCPUs (AMD EPYC).", "PBEsol relaxation of the defect in the dipole's cell, with a search for lower electronic states, in our DFT code (406 atoms): 76 s on one H100.", "PBEsol single point of the host alone in the dipole's cell, on a finer mesh, in our DFT code (405 atoms): 27 s on one H200.", "PBEsol single point of the defect in the dipole's cell, on a finer mesh, in our DFT code (406 atoms): 30 s on one H100.", "r²SCAN single point of the defect in the dipole's cell, with a search for lower electronic states, in our DFT code (406 atoms): 124 s on one H100.", "r²SCAN single point of the host alone in the dipole's cell, with a search for lower electronic states, in our DFT code (405 atoms): 124 s on one H100.", "RPBE single point of the defect in the dipole's cell, with a search for lower electronic states, in our DFT code (406 atoms): 69 s on one H100.", "RPBE single point of the host alone in the dipole's cell, with a search for lower electronic states, in our DFT code (405 atoms): 76 s on one H200.", "PBEsol relaxation of the host alone in the perfect supercell, with a search for lower electronic states, in our DFT code (216 atoms): 707 s on 16 vCPUs (AMD EPYC).", "PBEsol relaxation of the defect in the perfect supercell, with a search for lower electronic states, in our DFT code (217 atoms): 28 s on one H100.", "PBEsol single point of the host alone in the perfect supercell, on a finer mesh, in our DFT code (216 atoms): 22 s on one H200.", "PBEsol single point of the defect in the perfect supercell, on a finer mesh, in our DFT code (217 atoms): 21 s on one H100.", "r²SCAN single point of the defect in the perfect supercell, with a search for lower electronic states, in our DFT code (217 atoms): 40 s on one H100.", "r²SCAN single point of the host alone in the perfect supercell, with a search for lower electronic states, in our DFT code (216 atoms): 1,597 s on 16 vCPUs (AMD EPYC).", "RPBE single point of the defect in the perfect supercell, with a search for lower electronic states, in our DFT code (217 atoms): 25 s on one H100.", "RPBE single point of the host alone in the perfect supercell, with a search for lower electronic states, in our DFT code (216 atoms): 891 s on 16 vCPUs (AMD EPYC)."]}